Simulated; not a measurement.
{"material": "P6₃/m Ti₃Se₄(10-10) on Pnma YScO₃(110)", "family": "metals on semiconductors and insulators", "design": {"substrate": "YScO3", "film": "Ti3Se4", "fit": 1}, "method": "One abrupt interface between two stoichiometric slabs in vacuum, at 0 K, with the film strained to the substrate. Indices are on the axes of each space group's standard setting. Each crystal was relaxed beforehand in r²SCAN+rVV10 in VASP. The learned potential PET-MAD ranked its faces and endings, and with D3 chose the arrangement, and but for magnetic metals and some other magnets set the film's thinning and inner displacements and each slab's far face, which DFT holds as they are. r²SCAN+rVV10 in our DFT code (PAW, 480 eV, dipole correction) relaxed up to 6 Å on each side of the interface, and the same atoms of each slab alone, for up to three pairs of endings. The values are those of the pair with the highest work of separation less the cost of its two cuts, which is the potential's less what the bare slabs gain in DFT. Band edges are those of the unstrained bulk crystals in HSE06, plus any spin–orbit shift from r²SCAN in VASP, lined up by the atoms' potentials in each slab's middle, and followed to the interface along any field there.", "check_against_measurements": {"summary": "The barriers were compared with published measurements on 249 pairs, whatever face was measured and with a pair's two barriers related by its measured gap, and were 0.45 eV off for electrons and 0.53 for holes (root mean square), with the largest misses on wide gaps. Their differences between two substrates under one metal beat predicting none, though for electrons only narrowly without the gaps of over 5 eV, but those between two metals on one substrate didn't: they were 0.44 eV off against 0.38, though 70% of those measured at 0.2 eV or more had the right sign. The works were compared with those of 62 pairs, mostly from liquid drops on ceramics or glass and then raised by 28% (the median by which the solid metals' calculated surface energies exceed their liquids' measured surface tensions), and were 0.76 J/m² too high on average, most of all on nitrides, SiC and diamond, and their differences were worse than predicting none (1.04 against 0.54 J/m²). The dipole is unchecked. Where two metals' barriers were calculated to differ by 0.65 eV or more, the measured difference was typically a third of that, so a ranking of metals is the calculation's, and may not hold in real contacts. The 25 electron barriers that were calculated at 0.6 eV or less, with 1.5 eV or more for holes, were 0.5 eV too low on average. About a fifth of the library was added after this comparison: most of its magnets, ordered alloys and semimetals, every crystal of over 24 atoms, and those with Pr, Nd or a noble gas. Eleven electron barriers with those metals, seven of them Cr's, were then 0.77 eV off, or 0.43 without Cr on BN, which was 2.2 eV too low. Three more were stopped unfinished.", "properties": {"electron barrier": {"bar": "missed, with an error in a change of substrate of 0.63 eV, against a bar of 0.40 and 1.31 for predicting no change", "least_change_taken_as_resolved": "0.65 eV"}, "hole barrier": {"bar": "missed, with an error in a change of substrate of 0.80 eV, against a bar of 0.40 and 1.71 for predicting no change", "least_change_taken_as_resolved": "0.8 eV"}}, "failed": {"a barrier's change between two metals on one substrate": "an error of 0.44 eV, against a bar of 0.40 and 0.38 for predicting no change", "work of separation": "an error in a change of 1.04 J/m², against a bar of 0.45 and 0.54 for predicting no change"}}, "known_limit": "Against measurements of liquid metals on crystals with a gap, this method's works of separation did worse than predicting no change. They are those of ideal, clean faces, and can be many times the measured ones, above all on diamond, SiC and nitrides.", "warnings": ["Nothing tests how far the two crystals would react in time, or whether this interface could be grown. Other faces, endings or oxygen contents can give very different values."], "caution": "Some of these results are doubtful; see the notes after them.", "substrate": {"formula": "YScO3", "space_group": "Pnma", "lattice_lengths_A": [5.715, 7.888, 5.417], "face": "(110)", "cells_in_the_ending": 1, "outer_planes_before_relaxing": "Y, O₂ at 0.5 Å, O at 0.9 Å, Sc₂ at 1.5 Å (the cut goes through a plane of YO₃, and leaves it partly filled, with O₂)", "on_the_relaxed_bare_face": "each element's outermost atom lies at a depth of 0.0 Å for Y, 0.1 Å for O and 1.2 Å for Sc", "hse06_gap_eV": 6.3, "r2scan_rvv10_gap_without_spin_orbit_coupling_eV": 5.03, "spin_orbit_coupling_included": true, "bare_ionisation_energy_eV": 5.86, "bare_electron_affinity_eV": -0.44}, "film": {"formula": "Ti3Se4", "space_group": "P6_3/m", "lattice_lengths_A": [9.857, 9.857, 3.568], "face": "(10-10)", "cells_in_the_ending": 1, "outer_planes_before_relaxing": "Ti, Se at 0.7 Å, Se at 1.5 Å, Ti at 2.2 Å", "on_the_relaxed_bare_face": "each element's outermost atom lies at a depth of 0.0 Å for Ti and 0.3 Å for Se", "note": "The lattice lengths are the unstrained crystal's, and the bare levels the strained film's.", "bare_work_function_eV": 3.87}, "fit": "3 cells of Ti₃Se₄(10-10) on 2 of YScO₃(110), with [1-210] along [1-10], in 105.5 Å² and 244 atoms; the film is strained by +1.2% and −1.2% in the plane and +0.1% along its normal", "values": {"electron_barrier_eV": 2.22, "hole_barrier_eV": 4.08, "work_of_separation_J_per_m2": 1.57, "shortest_distance_across_A": 1.86, "interface_dipole_eV": 2.09}, "standard_errors": {}, "definitions": {"electron_barrier_eV": "The substrate's conduction edge less the Fermi level.", "hole_barrier_eV": "The Fermi level less the substrate's valence edge.", "work_of_separation_J_per_m2": "The energy to part the interface into two relaxed slabs, with the film still strained.", "shortest_distance_across_A": "The shortest distance between an atom of the substrate and one of the film.", "interface_dipole_eV": "How far joining raises the film's levels against the substrate's, from where a common vacuum level puts them."}, "search": ["the learned potential PET-MAD, with D3's dispersion, relaxed 96 placings of 6 pairs of endings, and has a work of separation of 1.74 J/m² for this one", "YScO₃ ends, before relaxing and in one cell of its face, in Y, O₂ at 0.5 Å, O at 0.9 Å, Sc₂ at 1.5 Å (the cut goes through a plane of YO₃, and leaves it partly filled, with O₂)", "Ti₃Se₄ ends, before relaxing and in one cell of its face, in Ti, Se at 0.7 Å, Se at 1.5 Å, Ti at 2.2 Å"], "other_endings": ["in the same DFT with YScO₃ ending in O₂, YO at 0.7 Å, Sc₂ at 1.4 Å, YO at 2.1 Å (the cut goes through a plane of YO₃, and leaves it partly filled, with O₂), which ranks 0.26 J/m² behind: electron barrier 1.49 eV, hole barrier 4.81 eV, dipole +1.11 eV and work of separation 1.41 J/m², with a bare ionisation energy of 7.57 eV for YScO₃ and Ti–O nearest across (its joined cell's furthest atom, of O, moved 2.93 Å; less sure, for a rearranged joined cell, a rearranged bare slab and the start of a reaction or of mixing)", "in the same DFT with YScO₃ ending in O₂, YO at 0.7 Å, Sc₂ at 1.4 Å, YO at 2.1 Å (the cut goes through a plane of YO₃, and leaves it partly filled, with O₂) and Ti₃Se₄ ending in Se, Ti at 1.5 Å, Se₂ at 3.1 Å, which ranks 0.57 J/m² behind: electron barrier 2.46 eV, hole barrier 3.84 eV, dipole +1.32 eV and work of separation 1.15 J/m², with a bare ionisation energy of 7.57 eV for YScO₃, a bare work function of 5.06 eV for Ti₃Se₄ and Ti–O nearest across (its joined cell's furthest atom, of O, moved 1.27 Å; less sure, for a rearranged joined cell)"], "bonding": "shortest distance across 1.86 Å (Ti–O, the film's atom first); contacts within 1.17 times their covalent radii and 0.7 Å of both atoms' shortest: Ti–O 4.7 per nm² at 1.86–2.16 Å, Se–Sc 4.7 per nm² at 2.64–3.35 Å, Se–Y 1.9 per nm² at 2.96–3.02 Å", "structure": {"cell_A": [[0.0, 9.741, 0.0], [-10.834, 0.0, 0.0], [0.0, 0.0, 48.0]], "symbols": "Y O O O Sc Sc O Y O O O O Y O Sc Sc O Y O O O O Y O Sc Sc O Y O O O O Y O Sc Sc O Y O O O O Y O Sc Sc O Y O O O O Y O Sc Sc O Y O O O O Y O Sc Sc O Y O O O O Y O Sc Sc O O O Y Y O O O Sc Sc O Y O O O O Y O Sc Sc O Y O O O O Y O Sc Sc O Y O O O O Y O Sc Sc O Y O O O O Y O Sc Sc O Y O O O O Y O Sc Sc O Y O O O O Y O Sc Sc O Y O O O O Y O Sc Sc O O O Y Se Se Se Ti Ti Ti Ti Se Se Se Ti Se Se Ti Se Se Se Ti Ti Ti Ti Se Se Se Ti Se Se Ti Se Se Se Ti Ti Ti Ti Se Se Se Ti Se Se Ti Se Se Se Ti Ti Ti Ti Se Se Se Ti Se Se Ti Se Se Se Ti Ti Ti Ti Se Se Se Ti Se Se Ti Se Se Se Ti Ti Ti Ti Se Se Se Ti Se Se Ti", "substrate_atoms": 160, "positions_from_the_learned_potential_A": [[-5.48, 0.51, 6.91], [-4.55, 8.28, 7.0], [-2.15, 0.29, 7.08], [-0.72, 2.63, 7.41], [-2.53, 2.09, 8.08], [-5.33, 6.87, 8.11], [-4.32, 0.92, 8.67], [-2.92, 8.78, 8.79], [-3.36, 3.75, 8.86], [-0.85, 5.41, 9.19], [-3.75, 6.72, 9.24], [-0.76, 8.28, 9.31], [-0.0, 3.35, 9.4], [-1.68, 1.37, 9.74], [-5.42, 0.3, 10.38], [-2.65, 5.18, 10.17], [-3.77, 8.97, 10.89], [-5.3, 6.92, 11.17], [-4.73, 2.08, 11.21], [-1.66, 3.74, 11.39], [-4.32, 4.94, 11.5], [-2.0, 6.6, 11.69], [-2.61, 1.74, 11.76], [-1.05, 9.48, 12.03], [-2.71, 8.38, 12.59], [-5.42, 3.51, 12.59], [-4.39, 7.31, 13.17], [-2.81, 5.32, 13.45], [-3.41, 0.43, 13.48], [-1.03, 2.05, 13.7], [-3.73, 3.3, 13.79], [-0.7, 4.92, 14.01], [-0.1, 0.02, 14.04], [-1.68, 7.78, 14.32], [-5.42, 6.71, 14.9], [-2.71, 1.84, 14.9], [-3.73, 5.63, 15.48], [-5.31, 3.65, 15.76], [-4.71, 8.49, 15.79], [-1.68, 0.37, 16.01], [-4.39, 1.62, 16.11], [-2.01, 3.24, 16.32], [-2.61, 8.09, 16.35], [-1.03, 6.11, 16.64], [-2.71, 5.03, 17.22], [-5.42, 0.16, 17.22], [-4.39, 3.95, 17.8], [-2.81, 1.97, 18.08], [-3.41, 6.82, 18.11], [-1.03, 8.44, 18.33], [-3.73, 9.68, 18.42], [-0.7, 1.56, 18.64], [-0.1, 6.41, 18.67], [-1.68, 4.43, 18.95], [-5.42, 3.35, 19.53], [-2.71, 8.22, 19.53], [-3.76, 2.24, 20.11], [-5.3, 0.25, 20.32], [-4.75, 5.15, 20.46], [-1.64, 6.85, 20.74], [-4.38, 7.97, 20.77], [-1.98, 9.63, 20.93], [-2.6, 4.79, 20.97], [-1.06, 2.73, 21.26], [-2.73, 1.67, 21.79], [-5.35, 6.45, 21.96], [-4.36, 0.49, 22.35], [-2.61, 8.26, 22.6], [-3.48, 3.48, 22.74], [-1.09, 5.03, 22.84], [-3.57, 6.29, 22.88], [-0.56, 7.85, 23.62], [-0.17, 3.05, 23.32], [-1.66, 0.95, 23.52], [-5.26, 9.7, 24.04], [-2.66, 4.84, 24.05], [-3.49, 8.72, 24.59], [-4.63, 1.68, 24.89], [-1.74, 3.33, 24.95], [-2.62, 1.53, 25.42], [-0.07, 0.51, 6.91], [-9.96, 8.28, 7.0], [-7.56, 0.29, 7.08], [-6.14, 2.63, 7.41], [-7.95, 2.09, 8.08], [-10.74, 6.87, 8.11], [-9.74, 0.92, 8.67], [-8.34, 8.78, 8.79], [-8.78, 3.75, 8.86], [-6.26, 5.41, 9.19], [-9.17, 6.72, 9.24], [-6.17, 8.28, 9.31], [-5.42, 3.35, 9.4], [-7.1, 1.37, 9.74], [-0.0, 0.3, 10.38], [-8.07, 5.18, 10.17], [-9.19, 8.97, 10.89], [-10.72, 6.92, 11.17], [-10.14, 2.08, 11.21], [-7.08, 3.74, 11.39], [-9.73, 4.94, 11.5], [-7.42, 6.6, 11.69], [-8.02, 1.74, 11.76], [-6.47, 9.48, 12.03], [-8.13, 8.38, 12.59], [0.0, 3.51, 12.59], [-9.81, 7.31, 13.17], [-8.23, 5.32, 13.45], [-8.83, 0.43, 13.48], [-6.44, 2.05, 13.7], [-9.15, 3.3, 13.79], [-6.12, 4.92, 14.01], [-5.52, 0.02, 14.04], [-7.1, 7.78, 14.32], [0.0, 6.71, 14.9], [-8.13, 1.84, 14.9], [-9.15, 5.63, 15.48], [-10.73, 3.65, 15.76], [-10.13, 8.49, 15.79], [-7.1, 0.37, 16.01], [-9.81, 1.62, 16.11], [-7.42, 3.24, 16.32], [-8.02, 8.09, 16.35], [-6.44, 6.11, 16.64], [-8.13, 5.03, 17.22], [0.0, 0.16, 17.22], [-9.81, 3.95, 17.8], [-8.23, 1.97, 18.08], [-8.83, 6.82, 18.11], [-6.44, 8.44, 18.33], [-9.15, 9.68, 18.42], [-6.12, 1.56, 18.64], [-5.52, 6.41, 18.67], [-7.1, 4.43, 18.95], [0.0, 3.35, 19.53], [-8.13, 8.22, 19.53], [-9.18, 2.25, 20.1], [-10.72, 0.26, 20.3], [-10.15, 5.14, 20.44], [-7.06, 6.85, 20.75], [-9.79, 7.97, 20.75], [-7.41, 9.65, 20.88], [-8.02, 4.79, 20.99], [-6.47, 2.73, 21.24], [-8.13, 1.69, 21.77], [-10.76, 6.47, 21.97], [-9.77, 0.52, 22.31], [-8.18, 8.32, 22.51], [-8.89, 3.47, 22.73], [-6.49, 5.01, 22.88], [-8.98, 6.26, 22.91], [-6.37, 7.89, 23.8], [-5.62, 2.97, 23.31], [-7.04, 0.93, 23.5], [-10.73, 0.06, 23.95], [-8.08, 4.83, 24.11], [-8.93, 8.71, 24.56], [-10.09, 1.69, 24.9], [-7.17, 3.25, 24.92], [-8.07, 1.44, 25.38], [-10.59, 0.68, 41.09], [-1.56, 7.38, 41.05], [-1.56, 3.9, 40.69], [-10.59, 5.67, 40.33], [-1.56, 1.52, 39.54], [-10.59, 8.48, 39.47], [-1.56, 4.44, 38.16], [-10.59, 6.27, 37.96], [-10.59, 2.57, 37.99], [-1.56, 9.34, 37.85], [-1.56, 1.75, 36.29], [-1.56, 4.21, 35.58], [-10.59, 0.8, 34.76], [-10.59, 3.26, 34.05], [-10.59, 5.44, 32.59], [-1.56, 2.51, 32.33], [-1.56, 8.61, 32.17], [-10.59, 0.66, 32.12], [-1.58, 6.25, 30.97], [-10.59, 3.62, 30.82], [-1.5, 9.23, 29.69], [-10.59, 1.31, 29.64], [-10.58, 7.35, 29.52], [-1.54, 4.41, 29.21], [-1.3, 6.52, 27.7], [-1.21, 9.03, 26.89], [-10.44, 5.22, 26.18], [-10.27, 7.57, 25.53], [-3.37, 0.68, 41.09], [-5.17, 7.38, 41.05], [-5.17, 3.9, 40.69], [-3.37, 5.67, 40.33], [-5.17, 1.52, 39.54], [-3.37, 8.48, 39.47], [-5.17, 4.44, 38.16], [-3.37, 6.27, 37.96], [-3.37, 2.57, 37.99], [-5.17, 9.34, 37.85], [-5.17, 1.75, 36.29], [-5.17, 4.21, 35.58], [-3.37, 0.8, 34.76], [-3.37, 3.26, 34.05], [-3.37, 5.44, 32.59], [-5.17, 2.51, 32.33], [-5.17, 8.61, 32.17], [-3.37, 0.66, 32.12], [-5.15, 6.28, 30.98], [-3.36, 3.63, 30.8], [-5.21, 9.24, 29.7], [-3.35, 1.27, 29.58], [-3.32, 7.43, 29.38], [-5.19, 4.44, 29.23], [-5.32, 6.69, 27.89], [-5.5, 9.11, 26.98], [-3.43, 5.61, 26.47], [-3.39, 8.05, 26.27], [-6.98, 0.68, 41.09], [-8.78, 7.38, 41.05], [-8.78, 3.9, 40.69], [-6.98, 5.67, 40.33], [-8.78, 1.52, 39.54], [-6.98, 8.48, 39.47], [-8.78, 4.44, 38.16], [-6.98, 6.27, 37.96], [-6.98, 2.57, 37.99], [-8.79, 9.34, 37.85], [-8.78, 1.75, 36.29], [-8.78, 4.21, 35.58], [-6.98, 0.8, 34.76], [-6.98, 3.26, 34.05], [-6.98, 5.44, 32.59], [-8.78, 2.51, 32.33], [-8.78, 8.61, 32.17], [-6.98, 0.66, 32.12], [-8.79, 6.23, 31.02], [-6.98, 3.63, 30.82], [-8.81, 9.27, 29.79], [-6.99, 1.3, 29.64], [-7.03, 7.4, 29.56], [-8.78, 4.42, 29.23], [-8.84, 6.56, 27.76], [-8.84, 9.06, 27.27], [-6.92, 5.65, 26.38], [-7.3, 7.92, 25.55]], "relaxed_positions_A": [[-5.48, 0.51, 6.91], [-4.55, 8.28, 7.0], [-2.15, 0.29, 7.08], [-0.72, 2.63, 7.41], [-2.53, 2.09, 8.08], [-5.33, 6.87, 8.11], [-4.32, 0.92, 8.67], [-2.92, 8.78, 8.79], [-3.36, 3.75, 8.86], [-0.85, 5.41, 9.19], [-3.75, 6.72, 9.24], [-0.76, 8.28, 9.31], [-0.0, 3.35, 9.4], [-1.68, 1.37, 9.74], [-5.42, 0.3, 10.38], [-2.65, 5.18, 10.17], [-3.77, 8.97, 10.89], [-5.3, 6.92, 11.17], [-4.73, 2.08, 11.21], [-1.66, 3.74, 11.39], [-4.32, 4.94, 11.5], [-2.0, 6.6, 11.69], [-2.61, 1.74, 11.76], [-1.05, 9.48, 12.03], [-2.71, 8.38, 12.59], [-5.42, 3.51, 12.59], [-4.39, 7.31, 13.17], [-2.81, 5.32, 13.45], [-3.41, 0.43, 13.48], [-1.03, 2.05, 13.7], [-3.73, 3.3, 13.79], [-0.7, 4.92, 14.01], [-0.1, 0.02, 14.04], [-1.68, 7.78, 14.32], [-5.42, 6.71, 14.9], [-2.71, 1.84, 14.9], [-3.73, 5.63, 15.48], [-5.31, 3.65, 15.76], [-4.71, 8.49, 15.79], [-1.68, 0.37, 16.01], [-4.39, 1.62, 16.11], [-2.01, 3.24, 16.32], [-2.61, 8.09, 16.35], [-1.03, 6.11, 16.64], [-2.71, 5.03, 17.22], [-5.42, 0.16, 17.22], [-4.39, 3.95, 17.8], [-2.81, 1.97, 18.08], [-3.41, 6.82, 18.11], [-1.03, 8.44, 18.33], [-3.73, 9.68, 18.42], [-0.7, 1.56, 18.64], [-0.1, 6.41, 18.67], [-1.68, 4.43, 18.95], [-5.42, 3.35, 19.53], [-2.71, 8.22, 19.53], [-3.75, 2.24, 20.1], [-5.29, 0.26, 20.34], [-4.76, 5.14, 20.45], [-1.62, 6.84, 20.71], [-4.39, 7.97, 20.74], [-1.98, 9.63, 20.92], [-2.61, 4.8, 20.99], [-1.05, 2.71, 21.25], [-2.73, 1.67, 21.81], [-5.35, 6.45, 21.98], [-4.36, 0.48, 22.36], [-2.61, 8.28, 22.63], [-3.47, 3.47, 22.73], [-1.07, 5.01, 22.82], [-3.54, 6.27, 22.83], [-0.55, 7.84, 23.62], [-0.17, 3.03, 23.32], [-1.64, 0.94, 23.52], [-5.24, 9.69, 24.09], [-2.64, 4.83, 24.06], [-3.47, 8.73, 24.62], [-4.61, 1.68, 24.89], [-1.72, 3.31, 24.92], [-2.61, 1.5, 25.44], [-0.07, 0.51, 6.91], [-9.96, 8.28, 7.0], [-7.56, 0.29, 7.08], [-6.14, 2.63, 7.41], [-7.95, 2.09, 8.08], [-10.74, 6.87, 8.11], [-9.74, 0.92, 8.67], [-8.34, 8.78, 8.79], [-8.78, 3.75, 8.86], [-6.26, 5.41, 9.19], [-9.17, 6.72, 9.24], [-6.17, 8.28, 9.31], [-5.42, 3.35, 9.4], [-7.1, 1.37, 9.74], [-0.0, 0.3, 10.38], [-8.07, 5.18, 10.17], [-9.19, 8.97, 10.89], [-10.72, 6.92, 11.17], [-10.14, 2.08, 11.21], [-7.08, 3.74, 11.39], [-9.73, 4.94, 11.5], [-7.42, 6.6, 11.69], [-8.02, 1.74, 11.76], [-6.47, 9.48, 12.03], [-8.13, 8.38, 12.59], [0.0, 3.51, 12.59], [-9.81, 7.31, 13.17], [-8.23, 5.32, 13.45], [-8.83, 0.43, 13.48], [-6.44, 2.05, 13.7], [-9.15, 3.3, 13.79], [-6.12, 4.92, 14.01], [-5.52, 0.02, 14.04], [-7.1, 7.78, 14.32], [0.0, 6.71, 14.9], [-8.13, 1.84, 14.9], [-9.15, 5.63, 15.48], [-10.73, 3.65, 15.76], [-10.13, 8.49, 15.79], [-7.1, 0.37, 16.01], [-9.81, 1.62, 16.11], [-7.42, 3.24, 16.32], [-8.02, 8.09, 16.35], [-6.44, 6.11, 16.64], [-8.13, 5.03, 17.22], [0.0, 0.16, 17.22], [-9.81, 3.95, 17.8], [-8.23, 1.97, 18.08], [-8.83, 6.82, 18.11], [-6.44, 8.44, 18.33], [-9.15, 9.68, 18.42], [-6.12, 1.56, 18.64], [-5.52, 6.41, 18.67], [-7.1, 4.43, 18.95], [0.0, 3.35, 19.53], [-8.13, 8.22, 19.53], [-9.17, 2.25, 20.09], [-10.72, 0.27, 20.31], [-10.15, 5.13, 20.43], [-7.06, 6.85, 20.73], [-9.8, 7.97, 20.72], [-7.4, 9.65, 20.87], [-8.02, 4.79, 21.01], [-6.46, 2.72, 21.23], [-8.12, 1.69, 21.78], [-10.75, 6.46, 21.97], [-9.76, 0.51, 22.29], [-8.16, 8.31, 22.49], [-8.88, 3.45, 22.72], [-6.48, 4.99, 22.86], [-8.95, 6.23, 22.85], [-6.35, 7.89, 23.76], [-5.61, 2.94, 23.32], [-7.03, 0.94, 23.48], [-10.7, 0.06, 23.96], [-8.07, 4.81, 24.11], [-8.93, 8.65, 24.54], [-10.04, 1.68, 24.88], [-7.15, 3.24, 24.91], [-8.03, 1.42, 25.41], [-10.6, 0.65, 41.16], [-1.58, 7.35, 41.12], [-1.58, 3.87, 40.75], [-10.61, 5.64, 40.4], [-1.58, 1.48, 39.61], [-10.61, 8.45, 39.53], [-1.58, 4.41, 38.23], [-10.61, 6.24, 38.02], [-10.61, 2.54, 38.06], [-1.58, 9.31, 37.92], [-1.58, 1.72, 36.36], [-1.58, 4.18, 35.65], [-10.61, 0.76, 34.83], [-10.61, 3.22, 34.12], [-10.61, 5.41, 32.66], [-1.58, 2.48, 32.4], [-1.58, 8.58, 32.24], [-10.6, 0.63, 32.19], [-1.6, 6.22, 31.04], [-10.61, 3.57, 30.9], [-1.52, 9.17, 29.74], [-10.6, 1.25, 29.71], [-10.61, 7.3, 29.57], [-1.54, 4.37, 29.26], [-1.3, 6.49, 27.71], [-1.22, 9.0, 26.91], [-10.44, 5.23, 26.15], [-10.35, 7.56, 25.5], [-3.38, 0.65, 41.16], [-5.19, 7.35, 41.12], [-5.19, 3.87, 40.75], [-3.38, 5.64, 40.4], [-5.19, 1.48, 39.61], [-3.38, 8.45, 39.53], [-5.19, 4.41, 38.23], [-3.38, 6.24, 38.02], [-3.38, 2.54, 38.06], [-5.19, 9.31, 37.92], [-5.19, 1.72, 36.36], [-5.19, 4.18, 35.65], [-3.38, 0.76, 34.83], [-3.38, 3.22, 34.12], [-3.38, 5.41, 32.66], [-5.19, 2.48, 32.4], [-5.19, 8.58, 32.24], [-3.38, 0.63, 32.19], [-5.16, 6.24, 31.04], [-3.38, 3.59, 30.86], [-5.22, 9.18, 29.74], [-3.38, 1.21, 29.66], [-3.34, 7.37, 29.39], [-5.21, 4.4, 29.28], [-5.35, 6.65, 27.86], [-5.52, 9.1, 27.01], [-3.45, 5.54, 26.47], [-3.41, 7.99, 26.32], [-6.99, 0.65, 41.16], [-8.8, 7.35, 41.12], [-8.8, 3.87, 40.75], [-7.0, 5.64, 40.4], [-8.8, 1.48, 39.61], [-7.0, 8.45, 39.53], [-8.8, 4.41, 38.23], [-7.0, 6.24, 38.02], [-7.0, 2.54, 38.06], [-8.8, 9.31, 37.92], [-8.8, 1.72, 36.36], [-8.8, 4.18, 35.65], [-6.99, 0.76, 34.83], [-6.99, 3.22, 34.12], [-6.99, 5.41, 32.66], [-8.8, 2.48, 32.4], [-8.8, 8.58, 32.24], [-6.99, 0.63, 32.19], [-8.8, 6.22, 31.09], [-6.98, 3.58, 30.89], [-8.83, 9.17, 29.81], [-7.01, 1.24, 29.71], [-7.03, 7.34, 29.6], [-8.8, 4.38, 29.3], [-8.88, 6.56, 27.85], [-8.87, 9.02, 27.28], [-6.99, 5.66, 26.38], [-7.31, 7.94, 25.52]], "largest_force_eV_per_A": 0.017}, "notes_on_the_results": {"warnings": ["YScO₃'s bare levels, and so the dipole, are those of its partly filled plane, and may be far from a real surface's. So may the line-up, where the crystals hardly bond.", "Alone, the slab of Ti₃Se₄ has rearranged, moving an atom of Ti by 1.6 Å. Its bare levels are that slab's, and the work is measured against it."]}, "run_times": ["structure search with the learned potential PET-MAD and D3 (244 atoms): 1,085 s on 16 vCPUs (AMD EPYC).", "r²SCAN+rVV10 potentials and edges of a bulk crystal in our DFT code (20 atoms): 13 s on 16 vCPUs (AMD EPYC).", "HSE06 band edges of a bulk crystal in our DFT code (20 atoms): 14 s on 60 vCPUs (AMD EPYC).", "r²SCAN+rVV10 relaxation of a slab in our DFT code, 7 runs (84 to 244 atoms): 172 to 1,902 s each on 16 vCPUs (Intel Xeon).", "r²SCAN+rVV10 single point of a slab in our DFT code, 3 runs (244 atoms): 417 to 796 s each on 60 vCPUs (AMD EPYC, Intel Xeon).", "r²SCAN+rVV10 single point of a slab in our DFT code, 4 runs (84 to 160 atoms): 141 to 243 s each on 16 vCPUs (AMD EPYC, Intel Xeon)."]}